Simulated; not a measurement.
{"formula": "ScPd2Pt5", "space_group": "I4/mmm", "property": "plasma frequency and Fermi velocity", "method": {"name": "r²SCAN", "program": "The DFT code and BoltzTraP2 26.3.1", "known_error": "In our tests on 28 metals, its plasma frequencies missed the measured ones by 13% in the median and were mostly too high, most of all in the magnets Fe and FeSn, at 1.7 and 2.6 times the measured."}, "notes": ["BoltzTraP2 interpolated the bands from 2669 irreducible k-points. The sums over the Fermi surface are at 300 K, without spin–orbit coupling. The plasma frequency is Drude's, unscreened. All electrons are taken to have one mean free path λ, which isn't calculated. Correlations that make electrons heavier are left out."], "values": {"plasma_frequency_eV": 4.29, "rms_fermi_velocity_1e5_m_per_s": 3.18, "resistivity_times_mean_free_path_1e-16_ohm_m2": 10.5, "lowest_plasma_frequency_eV": 3.04, "highest_plasma_frequency_eV": 4.8, "resistivity_times_mean_free_path_along_best_axis_1e-16_ohm_m2": 8.57, "resistivity_times_mean_free_path_along_worst_axis_1e-16_ohm_m2": 19.2}, "structure": {"cell": {"a": 3.947, "c": 15.871}, "sites": [["Sc", "2a", 0, 0, 0], ["Pd", "4e", 0, 0, 0.254], ["Pt", "2b", 0, 0, 0.5], ["Pt", "8g", 0, 0.5, 0.124]], "relaxed_in": "r²SCAN", "starting_structure": "a guess, made by putting other elements into another crystal's structure, and relaxing or resizing it with learned potentials"}, "ground_state": {"method": "r²SCAN", "program": "dft", "energy_above_hull_meV_per_atom": 0, "magnetic_order": "none"}, "notes_on_the_results": {"notes": ["The plasma frequency is 4.80 eV in the ab plane and 3.04 along c, with a root mean square of 4.29. On their own k-mesh, these sums have 1.07 states per eV and atom at the Fermi level.", "The resistivity times λ is 8.57 × 10⁻¹⁶ Ω m² in the ab plane and 19.2 along c, with a harmonic mean of 10.5."]}, "run_times": {"this_property": ["r²SCAN single point with band energies, 2 runs (8 atoms, 400 k-points): 15 s (bands at 65 k-points) and 21 s (bands at 161 k-points) on 4 vCPUs (AMD EPYC).", "r²SCAN single point with band energies, 9 runs (8 atoms, 400 k-points): from 12 s (bands at 320 k-points) to 19 s (bands at 1,066 k-points) on 16 vCPUs (AMD EPYC), summing to 2.2 min.", "BoltzTraP2, band interpolation and Boltzmann transport, 5 runs (8 atoms, 8 bands): from 5 s (65 irreducible k-points) to 58 s (2,669 irreducible k-points) on 4 vCPUs (AMD EPYC), summing to 89 s.", "Together these used 43 vCPU-minutes."]}}